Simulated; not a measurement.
{"film": "amorphous In–Ga oxide (In:Ga = 1:1)", "defect": "an added N₂ molecule", "series": "N₂ molecules in amorphous In–Ga oxide (In:Ga = 1:1), from site to site", "method": "Plane-wave PAW DFT in our DFT code, at the one k-point (¼, ¼, ¼) and at the film's own fixed lattice. r²SCAN found the structures, with the middle of a smooth cutoff at 330 eV in the searches and then at 540 eV. HSE06, DD-PBE0 and HISS are single points at those structures, at 510 eV. DD-PBE0 has 1/ε∞ = 0.275 of exact exchange, by the film's calculated ε∞, and HISS is a double range-separated hybrid. An even number of electrons was relaxed without spin, and then tested for a lower magnetic state in r²SCAN, but not in the hybrids. \"HSE06, relaxed\" is no single point, but has each structure converged again in HSE06. At each charge DFT relaxed starting structures about the site. Where a first round of those gave a form of the wanted sort, with an even number of electrons, a learned potential proposed more. The lowest form of that sort was taken, which needn't be the lowest in the cell. Where hops were searched, it then settled, step by step, into any lower minimum that it reaches with its charge kept, either over less than 0.2 eV or, if that minimum is no hop away, by a way no higher than its lowest hop. The film wasn't annealed about it. Only whole, neutral N₂ was searched. The first starts lay within about 3.5 Å of the chosen O, and were followed wherever they relaxed to. No dispersion correction was added, which would lower a molecule's energy in the film. Its turning and rattling are treated as harmonic vibrations, which is crude in a wide void. A hop moves the defect by over 1.5 Å, or changes which anions are bonded to each other. It keeps its charge all the way, and in r²SCAN has a barrier back of at least 0.15 eV. Ways on which the charge leaves for a band weren't aimed at, and don't count. A hop may only cross the void that it's in, and leaving that can take several times as much, so the lowest doesn't show how mobile it is. It starts beside its cell's widest void, so the barriers to leaving that are probably higher than those between narrower places. A hop's barrier is r²SCAN's highest saddle over the start, with no zero-point energy or correction for images. Where it has several, those within 0.1 eV of that one were tested too, and some lower ones, as where its prefactor is large. Its rate adds the waiting time over any of them that lengthens the wait by a quarter or more in some method. An untested one may still be the slowest. A rate is along that one way, and counts no time in any minimum but the start. A hop's end may fall further. A single hop may be undone, so these aren't the activation energies of diffusion. Climbing-image nudged elastic bands (NEBs) ran towards the likeliest neighbouring minima. A saddle was sought at each hump, and any that converged was relaxed down both sides, until saddles, or NEBs with no hump, joined the two ends, or a few rounds had run. The lowest hops found are given, with each sort of end in turn. Rates are from harmonic transition-state theory with quantum modes and no thermal expansion, times Skodje and Truhlar's tunnelling factor for a parabolic barrier. A prefactor is one saddle's rate divided by exp(−barrier/kT), so it includes the zero-point energy, which the barrier leaves out. Every method's rate has r²SCAN's prefactor, in which any other mode within 15 cm⁻¹ of zero counts as 15. The modes are the whole cell's, at the lower cutoff. Structures and charges are r²SCAN's. A way that was still unjoined after a few rounds of NEBs was dropped, unless those put it under every joined hop, in which case more were run. In, Ga and Zn count as bonded to O, F or N within 2.65, 2.35 and 2.5 Å, and to Cl within 0.35 more. Two anions are bonded within 2.1 Å, or 2.3 with Cl. A metal's count of O leaves out an added O₂. Its bond to O is broken or made if it passes that length by 0.15 Å on both sides.", "film's_making": "The film is modelled by 8 cubic, periodic and stoichiometric cells of 180 atoms, with no surface and no hydrogen of their own. A learned potential cooled each from a melt, at 10 K/ps from 1,900 to 700 K, at no pressure. r²SCAN relaxed the cells to zero pressure, though a cube keeps a shear stress of about 1 GPa, and aged them: it put a vacancy (neutral, and +2) or a proton at each O, or a hydride beside each metal atom, relaxed, undid that and relaxed again, and kept any form that was over 0.04 eV lower with no O–O or metal–metal bond. A wider search can still find lower ones. A sputtered or ALD film isn't made so, and its structure may differ.", "known_errors": "At 14 sites of seven such defects in two compositions, r²SCAN's search was repeated with about twice the starts and paths. Two, of F and Cl in an O's place, found lower starts and hadn't ended. Of the others' 14 lowest barriers, eight stayed within 0.05 eV, and six fell, by 3 to 23%, so a lower hop is often missed. Converged again in cells four times as large, in r²SCAN at the lower cutoff, 13 barriers moved by 0.06 eV (root mean square; 4% of their mean), and one of them by about 20%. Another, which moves 26 atoms, didn't converge there. At the same structures, 94 r²SCAN barriers, none of them O₂'s, differed in VASP by 0.05 eV (root mean square; 4% of their mean), and the oxide ion's by 9%. Against the RPA at the same structures, 131 barriers of F, Cl, N₂ and the oxide ion differed by 8% in r²SCAN, 4% in HSE06, 5% in DD-PBE0 and 14% in HISS (root mean squares, over their mean of 1.3 eV). These defects' prefactors weren't tested, and nor was the harmonic approximation.", "lab_check": "We know of no measured barrier or rate that is surely this defect's, so these values are unchecked.", "cell": {"atoms": "In36 Ga36 O108", "side_Å": 13.21, "film's_density_g/cm³": 6.02}, "site": "cell 5, site 128, an O that was chosen beside its cell's widest void", "charges": [{"charge": "0", "start": {"it_is": "an N₂ molecule", "bonds": ["N–N at 1.095 Å"], "its_anions": [{"atom": "N", "its_metals_(and_how_many_O_each_has)": "In at 2.44 Å (5 O)", "Bader_charge_e": -0.07}, {"atom": "N", "its_metals_(and_how_many_O_each_has)": "In at 2.47 Å (6 O)", "Bader_charge_e": -0.06}]}, "search": "12 relaxations at neighbouring places, 13 NEBs and 8 saddles, some of which may be the same", "hops": [{"hop": "N₂ moves to another place", "its_move_Å": 3.7, "saddles_on_the_way": 2, "film's_change": {"furthest_move": "N by 3.83 Å", "move_over_0.5_Å": "2 N, 12 O and 2 In", "bonds_broken": "3 In–O and 5 Ga–O", "bonds_made": "4 In–O"}, "saddle": {"its_unstable_mode_moves_most": "O", "bonds": ["N–N at 1.098 Å"], "its_anions": [{"atom": "N", "its_metals_(and_how_many_O_each_has)": "In at 2.56 Å (5 O)", "Bader_charge_e": 0.0}, {"atom": "N", "its_metals_(and_how_many_O_each_has)": "In at 2.65 Å (5 O)", "Bader_charge_e": -0.1}], "moving_O's_metals": "Ga at 1.76 Å (4 O), In at 1.99 Å (5 O)", "atoms_within_3.5_Å_of_the_moving_O_xyz": "O 0.00 0.00 0.00; Ga 0.58 1.66 -0.10; In -0.45 -1.89 0.44; N 0.56 -0.39 2.37; N 1.59 -0.02 2.22; O -0.80 -0.44 -2.70; O -0.93 2.76 -0.23; O 0.78 -2.60 -1.09; O 1.48 1.92 -1.68; Ga 1.04 -0.67 -2.72; O -2.51 -1.87 -0.01; O 2.57 -0.65 -1.71; O 1.70 2.47 1.16; O -3.19 0.79 -1.10", "imaginary_wavenumber_cm⁻¹": 66}, "end": {"it_is": "an N₂ molecule", "bonds": ["N–N at 1.096 Å"], "its_anions": [{"atom": "N", "its_metals_(and_how_many_O_each_has)": "none", "Bader_charge_e": 0.0}, {"atom": "N", "its_metals_(and_how_many_O_each_has)": "In at 2.35 Å (5 O)", "Bader_charge_e": -0.11}]}, "end_over_the_start_eV": {"r²SCAN": 0.87, "HSE06": 0.72, "DD-PBE0": 0.68, "HISS": 0.5, "HSE06, relaxed": 0.73}, "barrier_eV": {"r²SCAN": 1.06, "HSE06": 0.9, "DD-PBE0": 0.86, "HISS": 0.7, "HSE06, relaxed": 0.92}, "barrier's_range_across_methods": {"eV": 0.36, "percent_of_their_mean": 40}, "zero-point_change_eV": 0.04, "rates": {"100 °C": {"prefactor_THz": 3.6, "log10_of_the_rate_per_second": {"r²SCAN": -1.8, "HSE06": 0.3, "DD-PBE0": 0.9, "HISS": 3.1, "HSE06, relaxed": 0.2}, "range_in_decades": 4.8}, "250 °C": {"prefactor_THz": 4.7, "log10_of_the_rate_per_second": {"r²SCAN": 2.5, "HSE06": 4.0, "DD-PBE0": 4.4, "HISS": 5.9, "HSE06, relaxed": 3.8}, "range_in_decades": 3.5}, "400 °C": {"prefactor_THz": 5.4, "log10_of_the_rate_per_second": {"r²SCAN": 4.8, "HSE06": 6.0, "DD-PBE0": 6.3, "HISS": 7.5, "HSE06, relaxed": 5.9}, "range_in_decades": 2.7}}, "notes": ["Much of the cell rearranges on the way, so its barrier and prefactor may depend strongly on the cell's size."]}], "barriers_of_the_other_hops_that_were_found,_in_r²SCAN_at_the_lower_cutoff_eV": [1.9, 3.81]}], "note_on_the_runs": "A run of rough relaxations has up to four, with the time of all and the steps of the longest.", "run_times": ["rough r²SCAN relaxations of a search, in our DFT code, 3 runs (182 atoms): 807 to 2,263 s each on 4 vCPUs (AMD EPYC, Intel Xeon).", "rough r²SCAN bands, with their saddles and descents, in our DFT code, 13 runs (182 atoms): 1,025 to 8,404 s each on 4 vCPUs (AMD EPYC, Intel Xeon).", "r²SCAN saddle search and single point, in our DFT code (182 atoms): 1,206 s on 8 vCPUs (Intel Xeon).", "single points in HSE06, DD-PBE0, HISS, with the search for lower states, in our DFT code, 2 runs (182 atoms): 48 to 53 s each on one H100.", "HSE06 saddle search and single point, in our DFT code (182 atoms): 52 s on one H100.", "r²SCAN relaxation and single point, in our DFT code (182 atoms): 791 s on 8 vCPUs (Intel Xeon).", "HSE06 relaxation and single point, in our DFT code (182 atoms): 22 s on one H100.", "the whole cell's rough r²SCAN force constants, by finite differences, in our DFT code, 2 runs (182 atoms): 250 to 276 s each on one H100."]}